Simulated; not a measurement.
{"material": "Pn-3m Cu₂O(111) on Pmc2₁ AlGaN₂(010) [wurtzite (10-10)]", "family": "junctions of semiconductors and insulators", "design": {"substrate": "AlGaN2", "film": "Cu2O", "fit": 1}, "method": "One abrupt interface between two stoichiometric slabs in vacuum, at 0 K, with the film strained to the substrate. Indices are on the axes of each space group's standard setting. Each crystal was relaxed beforehand in r²SCAN+rVV10 in VASP. The learned potential PET-MAD ranked its faces and endings, and with D3 chose the arrangement, and but for magnetic metals and some other magnets set the film's thinning and inner displacements and each slab's far face, which DFT holds as they are. r²SCAN+rVV10 in our DFT code (PAW, 480 eV, dipole correction) relaxed up to 6 Å on each side of the interface, and the same atoms of each slab alone, for up to three pairs of endings. The values are those of the pair with the highest work of separation less the cost of its two cuts, which is the potential's less what the bare slabs gain in DFT. Band edges are those of the unstrained bulk crystals in HSE06, plus any spin–orbit shift from r²SCAN in VASP, lined up by the atoms' potentials in each slab's middle, and followed to the interface along any field there.", "check_against_measurements": {"summary": "The valence offsets were compared with published measurements on 103 pairs, whatever face was measured, and the conduction offsets on 40, many of them derived from measured gaps. They were 0.91 and 0.93 eV off (root mean square). Half of the valence offsets were within 0.38 eV, but 19 missed by over 1 eV, and the worst by 3.9 eV. Sorted afterwards, those with a face that is said to be made neutral by a partly filled plane, or with a warning of a field, did no better than predicting no change, and those with a gap of over 6 eV were about 1.2 eV off. The work and the dipole are unchecked. About a fifth of the library was added after this comparison: most of its magnets, ordered alloys and semimetals, every crystal of over 24 atoms, and those with Pr, Nd or a noble gas.", "properties": {"valence offset": {"bar": "missed, with a mean error in a change of 0.92 eV, against a bar of 0.35 and 1.76 for predicting no change", "least_change_taken_as_resolved": "0.95 eV"}, "conduction offset": {"bar": "missed, with a mean error in a change of 0.70 eV, against a bar of 0.35 and 1.42 for predicting no change", "least_change_taken_as_resolved": "0.95 eV"}}}, "warnings": ["Under this face, AlGaN₂'s ordered cell has planes with unlike shares of Ga and Al, where a random alloy's are alike. So its bare levels and the values belong to this ordering and ending, and needn't be the alloy's.", "AlGaN₂ is a small ordered cell, which stands for a crystal whose mixed atoms are usually disordered. Its gap and band edges may differ from a random one's by a few tenths of an eV.", "Nothing tests how far the two crystals would react in time, or whether this interface could be grown. Other faces, endings or oxygen contents can give very different values."], "caution": "Some of these results are doubtful; see the notes after them.", "substrate": {"formula": "AlGaN2", "space_group": "Pmc2_1", "lattice_lengths_A": [3.141, 5.435, 5.088], "face": "(010)", "cells_in_the_ending": 1, "outer_planes_before_relaxing": "GaN, AlN at 0.9 Å, AlN at 2.7 Å", "on_the_relaxed_bare_face": "each element's outermost atom lies at a depth of 0.0 Å for N, 0.2 Å for Ga and 0.8 Å for Al", "hse06_gap_eV": 4.39, "r2scan_rvv10_gap_without_spin_orbit_coupling_eV": 3.55, "spin_orbit_coupling_included": true, "bare_ionisation_energy_eV": 6.84, "bare_electron_affinity_eV": 2.45}, "film": {"formula": "Cu2O", "space_group": "Pn-3m", "lattice_lengths_A": [4.24, 4.24, 4.24], "face": "(111)", "cells_in_the_ending": 1, "outer_planes_before_relaxing": "O, Cu₄ at 0.6 Å, O at 1.2 Å, O at 2.4 Å", "on_the_relaxed_bare_face": "each element's outermost atom lies at a depth of 0.0 Å for O and 0.6 Å for Cu", "note": "The lattice lengths are the unstrained crystal's, and the bare levels the strained film's.", "hse06_gap_eV": 1.95, "r2scan_rvv10_gap_without_spin_orbit_coupling_eV": 0.79, "spin_orbit_coupling_included": true, "bare_ionisation_energy_eV": 5.68, "bare_electron_affinity_eV": 3.73}, "fit": "1 cell of Cu₂O(111) on 2 of AlGaN₂(010), with [10-1] along [10-1], in 32.0 Å² and 118 atoms; the film is strained by +4.8% and −2.0% in the plane and −2.5% along its normal", "values": {"valence_offset_eV": 1.28, "conduction_offset_eV": -1.15, "work_of_separation_J_per_m2": 2.25, "shortest_distance_across_A": 1.89, "interface_dipole_eV": 0.12, "alignment": "straddling (type I), with the lower conduction edge in Cu₂O and the higher valence edge in Cu₂O"}, "standard_errors": {}, "definitions": {"valence_offset_eV": "The film's valence edge less the substrate's.", "conduction_offset_eV": "The film's conduction edge less the substrate's.", "work_of_separation_J_per_m2": "The energy to part the interface into two relaxed slabs, with the film still strained.", "shortest_distance_across_A": "The shortest distance between an atom of the substrate and one of the film.", "interface_dipole_eV": "How far joining raises the film's levels against the substrate's, from where a common vacuum level puts them."}, "search": ["the learned potential PET-MAD, with D3's dispersion, relaxed 32 placings, and has a work of separation of 2.35 J/m² for this one", "AlGaN₂ ends, before relaxing and in one cell of its face, in GaN, AlN at 0.9 Å, AlN at 2.7 Å", "Cu₂O ends, before relaxing and in one cell of its face, in O, Cu₄ at 0.6 Å, O at 1.2 Å, O at 2.4 Å", "AlGaN₂'s indices are on its ordered cell's axes, and its (010) is the (10-10) face of its parent wurtzite"], "other_endings": [], "bonding": "shortest distance across 1.89 Å (O–Ga, the film's atom first); contacts within 1.17 times their covalent radii and 0.7 Å of both atoms' shortest: O–Ga 3.1 per nm² at 1.89 Å, Cu–N 6.3 per nm² at 1.90–2.15 Å, Cu–Ga 3.1 per nm² at 2.91 Å", "structure": {"cell_A": [[3.141, 5.088, 0.0], [-3.141, 5.088, 0.0], [0.0, 0.0, 56.0]], "symbols": "Ga N Al N N Al N Ga Ga N Al N N Al N Ga Ga N Al N N Al N Ga Ga N Al N N Al N Ga Ga N Al N N Al N Ga Ga N Al N N Al N Ga Ga N Al N N Al N Ga Ga N Al N N Al N Ga O Cu Cu Cu Cu O O Cu Cu Cu Cu O O Cu Cu Cu Cu O O Cu Cu Cu Cu O O Cu Cu Cu Cu O O Cu Cu Cu Cu O O Cu Cu Cu Cu O O Cu Cu Cu Cu O O Cu Cu Cu Cu O", "substrate_atoms": 64, "positions_from_the_learned_potential_A": [[-0.0, 0.17, 7.5], [0.0, 1.96, 7.29], [-1.57, 7.62, 8.05], [1.57, 4.42, 8.16], [-1.57, 6.98, 9.89], [-1.57, 5.1, 9.98], [-0.0, 4.5, 10.8], [-0.0, 2.53, 10.82], [0.0, 0.0, 12.66], [-0.0, 1.96, 12.69], [1.57, 2.54, 13.56], [1.57, 4.43, 13.6], [-1.57, 6.98, 15.33], [-1.57, 5.09, 15.36], [0.0, 4.51, 16.23], [0.0, 2.55, 16.26], [0.0, 0.0, 18.09], [-0.0, 1.96, 18.12], [1.57, 2.54, 19.0], [1.57, 4.43, 19.03], [-1.57, 6.98, 20.76], [-1.57, 5.09, 20.8], [0.0, 4.51, 21.67], [0.0, 2.55, 21.7], [-0.0, 10.17, 23.53], [0.0, 1.95, 23.56], [1.57, 2.55, 24.39], [1.56, 4.44, 24.47], [-1.57, 6.98, 26.18], [-1.57, 5.09, 26.26], [-0.0, 4.53, 27.13], [-0.0, 2.61, 27.02], [-0.0, 5.26, 7.5], [0.0, 7.05, 7.29], [1.57, 7.62, 8.05], [-1.57, 4.42, 8.16], [1.57, 6.98, 9.89], [1.57, 5.1, 9.98], [-0.0, 9.59, 10.8], [-0.0, 7.62, 10.82], [-0.0, 5.09, 12.66], [-0.0, 7.05, 12.69], [-1.57, 2.54, 13.56], [-1.57, 4.43, 13.6], [1.57, 6.98, 15.33], [1.57, 5.09, 15.36], [0.0, 9.6, 16.23], [-0.0, 7.63, 16.26], [-0.0, 5.09, 18.09], [-0.0, 7.05, 18.12], [-1.57, 2.54, 19.0], [-1.57, 4.43, 19.03], [1.57, 6.98, 20.76], [1.57, 5.09, 20.8], [0.0, 9.6, 21.67], [-0.0, 7.63, 21.7], [-0.0, 5.09, 23.52], [0.0, 7.05, 23.56], [-1.56, 2.56, 24.39], [-1.56, 4.44, 24.47], [1.58, 6.98, 26.17], [1.57, 5.09, 26.26], [-0.0, 9.58, 27.07], [0.01, 7.73, 26.91], [0.38, 5.22, 48.71], [1.12, 1.97, 47.85], [0.36, 6.93, 48.14], [-1.19, 4.53, 48.12], [1.84, 4.36, 48.08], [0.38, 8.73, 47.7], [-0.04, 1.63, 46.36], [0.18, 8.54, 45.86], [-0.05, 3.37, 45.79], [1.52, 5.96, 45.84], [-1.68, 5.89, 45.66], [-0.03, 5.13, 45.28], [-0.05, 8.38, 44.03], [-0.05, 5.05, 43.47], [3.1, 5.05, 43.47], [1.52, 2.5, 43.47], [1.52, 7.59, 43.47], [-0.05, 1.71, 42.92], [-0.05, 4.99, 41.64], [-0.05, 1.65, 41.09], [-0.04, 6.74, 41.09], [-1.62, 4.2, 41.09], [1.52, 4.2, 41.09], [-0.05, 8.49, 40.53], [-0.05, 1.6, 39.25], [-0.05, 8.44, 38.7], [-0.04, 3.35, 38.7], [1.52, 5.89, 38.7], [-1.62, 5.89, 38.7], [-0.05, 5.1, 38.15], [-0.05, 8.38, 36.86], [-0.05, 5.05, 36.31], [3.1, 5.05, 36.31], [1.52, 2.5, 36.31], [1.52, 7.59, 36.31], [-0.05, 1.71, 35.76], [-0.05, 4.99, 34.48], [-0.05, 1.65, 33.92], [-0.04, 6.74, 33.92], [-1.62, 4.2, 33.92], [1.52, 4.2, 33.92], [-0.05, 8.49, 33.44], [-0.06, 1.59, 32.09], [-0.03, 8.48, 31.62], [-0.06, 3.37, 31.55], [1.5, 5.87, 31.52], [-1.63, 5.86, 31.5], [-0.06, 5.1, 30.86], [-0.05, 8.45, 29.82], [-0.01, 4.95, 28.97], [3.12, 5.1, 29.07], [1.51, 2.51, 29.5], [1.5, 7.56, 29.46], [-0.05, 1.87, 28.77]], "relaxed_positions_A": [[-0.0, 0.17, 7.5], [0.0, 1.96, 7.29], [-1.57, 7.62, 8.05], [1.57, 4.42, 8.16], [-1.57, 6.98, 9.89], [-1.57, 5.1, 9.98], [-0.0, 4.5, 10.8], [-0.0, 2.53, 10.82], [0.0, 0.0, 12.66], [0.0, 1.96, 12.69], [1.57, 2.54, 13.56], [1.57, 4.43, 13.6], [-1.57, 6.98, 15.33], [-1.57, 5.09, 15.36], [0.0, 4.51, 16.23], [0.0, 2.55, 16.26], [0.0, 0.0, 18.09], [0.0, 1.96, 18.12], [1.57, 2.54, 19.0], [1.57, 4.43, 19.03], [-1.57, 6.98, 20.76], [-1.57, 5.09, 20.8], [0.0, 4.51, 21.67], [0.0, 2.55, 21.7], [-0.0, 10.17, 23.54], [-0.0, 1.95, 23.55], [1.57, 2.55, 24.4], [1.56, 4.44, 24.47], [-1.57, 6.96, 26.18], [-1.58, 5.07, 26.28], [-0.0, 4.51, 27.12], [-0.0, 2.59, 27.02], [-0.0, 5.26, 7.5], [0.0, 7.05, 7.29], [1.57, 7.62, 8.05], [-1.57, 4.42, 8.16], [1.57, 6.98, 9.89], [1.57, 5.1, 9.98], [-0.0, 9.59, 10.8], [-0.0, 7.62, 10.82], [0.0, 5.09, 12.66], [0.0, 7.05, 12.69], [-1.57, 2.54, 13.56], [-1.57, 4.43, 13.6], [1.57, 6.98, 15.33], [1.57, 5.09, 15.36], [0.0, 9.6, 16.23], [0.0, 7.63, 16.26], [0.0, 5.09, 18.09], [0.0, 7.05, 18.12], [-1.57, 2.54, 19.0], [-1.57, 4.43, 19.03], [1.57, 6.98, 20.76], [1.57, 5.09, 20.8], [0.0, 9.6, 21.67], [0.0, 7.63, 21.7], [-0.0, 5.09, 23.53], [-0.0, 7.05, 23.55], [-1.57, 2.55, 24.4], [-1.56, 4.44, 24.47], [1.57, 6.96, 26.17], [1.57, 5.07, 26.27], [-0.0, 9.56, 27.06], [0.0, 7.7, 26.99], [0.38, 5.22, 48.74], [1.12, 1.98, 47.88], [0.36, 6.94, 48.18], [-1.19, 4.54, 48.15], [1.85, 4.37, 48.11], [0.38, 8.74, 47.73], [-0.04, 1.64, 46.39], [0.19, 8.55, 45.89], [-0.05, 3.38, 45.82], [1.52, 5.97, 45.87], [-1.67, 5.9, 45.69], [-0.03, 5.14, 45.31], [-0.05, 8.39, 44.06], [-0.04, 5.05, 43.51], [3.1, 5.05, 43.5], [1.53, 2.51, 43.5], [1.52, 7.6, 43.5], [-0.05, 1.71, 42.95], [-0.05, 5.0, 41.67], [-0.04, 1.66, 41.12], [-0.04, 6.75, 41.12], [-1.62, 4.2, 41.12], [1.52, 4.2, 41.12], [-0.05, 8.5, 40.56], [-0.05, 1.61, 39.28], [-0.04, 8.44, 38.73], [-0.04, 3.36, 38.73], [1.53, 5.9, 38.73], [-1.62, 5.9, 38.73], [-0.05, 5.11, 38.18], [-0.05, 8.39, 36.9], [-0.04, 5.05, 36.34], [3.1, 5.05, 36.34], [1.53, 2.51, 36.34], [1.52, 7.6, 36.34], [-0.05, 1.71, 35.79], [-0.05, 5.0, 34.51], [-0.04, 1.66, 33.95], [-0.04, 6.75, 33.95], [-1.62, 4.2, 33.95], [1.52, 4.2, 33.95], [-0.05, 8.5, 33.48], [-0.04, 1.59, 32.12], [-0.04, 8.46, 31.66], [-0.05, 3.37, 31.56], [1.53, 5.85, 31.52], [-1.62, 5.85, 31.52], [-0.04, 5.09, 30.86], [-0.03, 8.46, 29.85], [-0.01, 4.94, 28.97], [3.11, 5.12, 29.11], [1.55, 2.49, 29.51], [1.51, 7.57, 29.48], [-0.03, 1.9, 28.78]], "largest_force_eV_per_A": 0.045}, "notes_on_the_results": {"warnings": ["Alone, the slab of Cu₂O has rearranged, moving an atom of Cu by 1.3 Å. Its bare levels are that slab's, and the work is measured against it."]}, "run_times": ["structure search with the learned potential PET-MAD and D3 (118 atoms): 182 s on 16 vCPUs (Intel Xeon).", "r²SCAN+rVV10 potentials and edges of a bulk crystal in our DFT code, 2 runs (6 to 8 atoms): 5 to 6 s each on 16 vCPUs (AMD EPYC).", "HSE06 band edges of a bulk crystal in our DFT code, 2 runs (6 to 8 atoms): 7 to 9 s each on 16 vCPUs (AMD EPYC).", "r²SCAN+rVV10 relaxation of a slab in our DFT code, 3 runs (54 to 118 atoms): 62 to 790 s each on 16 vCPUs (AMD EPYC).", "r²SCAN+rVV10 single point of a slab in our DFT code, 3 runs (54 to 118 atoms): 28 to 189 s each on 16 vCPUs (AMD EPYC)."]}